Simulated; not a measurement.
{"formula": "LaAgAl5", "space_group": "P4/mmm", "property": "plasma frequency and Fermi velocity", "method": {"name": "r²SCAN", "program": "The DFT code and BoltzTraP2 26.3.1", "known_error": "In our tests on 28 metals, its plasma frequencies missed the measured ones by 13% in the median and were mostly too high, most of all in the magnets Fe and FeSn, at 1.7 and 2.6 times the measured."}, "notes": ["BoltzTraP2 interpolated the bands from 360 irreducible k-points. The sums over the Fermi surface are at 300 K, without spin–orbit coupling. The plasma frequency is Drude's, unscreened. All electrons are taken to have one mean free path λ, which isn't calculated. Correlations that make electrons heavier are left out."], "values": {"plasma_frequency_eV": 5.16, "rms_fermi_velocity_1e5_m_per_s": 7.7, "resistivity_times_mean_free_path_1e-16_ohm_m2": 15.6, "lowest_plasma_frequency_eV": 3.93, "highest_plasma_frequency_eV": 5.67, "resistivity_times_mean_free_path_along_best_axis_1e-16_ohm_m2": 13.4, "resistivity_times_mean_free_path_along_worst_axis_1e-16_ohm_m2": 23.3}, "structure": {"cell": {"a": 4.484, "c": 7.105}, "sites": [["La", "1a", 0, 0, 0], ["Ag", "1b", 0, 0, 0.5], ["Al", "1c", 0.5, 0.5, 0], ["Al", "4i", 0, 0.5, 0.2994]], "relaxed_in": "r²SCAN", "starting_structure": "a guess, made by putting other elements into a known structure and scaling its cell"}, "ground_state": {"method": "r²SCAN", "program": "dft", "energy_above_hull_meV_per_atom": 180, "magnetic_order": "none"}, "notes_on_the_results": {"notes": ["The plasma frequency is 5.67 eV in the ab plane and 3.93 along c, with a root mean square of 5.16. On their own k-mesh, these sums have 0.35 states per eV and atom at the Fermi level.", "The resistivity times λ is 13.4 × 10⁻¹⁶ Ω m² in the ab plane and 23.3 along c, with a harmonic mean of 15.6."]}, "run_times": {"this_property": ["r²SCAN single point with band energies, 2 runs (7 atoms, 288 k-points): 8 s (bands at 65 k-points) and 10 s (bands at 147 k-points) on 4 vCPUs (AMD EPYC).", "r²SCAN single point with band energies, 3 runs (7 atoms, 288 k-points): from 7 s (bands at 360 k-points) to 8 s (bands at 320 k-points) on 16 vCPUs (AMD EPYC), summing to 22 s.", "BoltzTraP2, band interpolation and Boltzmann transport, 3 runs (7 atoms, 4 bands): from 7 s (65 irreducible k-points) to 11 s (147 irreducible k-points) on 4 vCPUs (AMD EPYC), summing to 28 s.", "Together these used 8.9 vCPU-minutes."]}}